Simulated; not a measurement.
{"property": "how strain changes a point defect's energies", "host": "α-quartz", "formula": "SiO2", "defect": "C on a site of O paired with Ga on a site of Si", "symbol": "C_O–Ga_Si", "method": "Plane-wave PAW DFT, in a supercell of 144 sites with one k-point away from Γ, Gaussian smearing of 0.01 eV and no symmetry, at 0 K and without vibrations, dispersion or spin–orbit coupling. Each charge starts from its own lowest site, structure and spin, which a search of many sites, rebonded shapes and random moves had found in r²SCAN and HSE06, without strain and with an older build. HSE06 relaxed the atoms to 0.005 eV/Å without strain, and to 0.01 at each strain of the series. DD-r²SCAN and r²SCAN each moved the atoms again, without strain. Each method has its own lattice and elastic constants, and its cutoff's middle is 510 eV in HSE06, 570 eV in DD-r²SCAN and 570 eV in r²SCAN. DD-r²SCAN is a dielectric-dependent global hybrid on r²SCAN, whose 41.7% of exact exchange is the inverse of r²SCAN's optical permittivity. G₀W₀ gives only the slope of the host's gap, on r²SCAN's orbitals and lattice and among 4×4×2 k-points, and warned that its gap or screening isn't converged. Each relaxed cell was searched for lower electronic states, with an open shell's net spin held. A strained one starts from the unstrained structure and magnetic order, so another form may come lower under strain. Dipoles come from the stress less the perfect supercell's, averaged over the defect's own symmetry. Charged formation energies have Kumagai and Oba's correction, with r²SCAN's static permittivity and its slope in the strain. Their dipoles take the band edge's own slope, in place of the program's estimated offset.", "known_error": "Against measurements, and as a share of their mean size, HSE06 missed the volumes of 12 dopants in Si, Ge, GaAs and diamond by 20% on average, the pressure shifts of 16 levels in Si, Ge, GaAs and InP by 19%, and the traceless dipoles of 6 defects in Si and diamond by 26%, with every clear sign right. Most of those levels' shifts are largely the band's own. No other host was checked, and so no oxide or nitride.", "definitions": "Strain and stress are positive in tension. The conventional cell's a lies along x and its b in the plane of x and y, and tensors are listed as xx, yy, zz, yz, xz and xy. The elastic dipole is minus the formation energy's slope in the strain, with the atoms' chemical potentials fixed. The relaxation volume is that energy's slope in the pressure, where 1 Å³ is 6.24 meV/GPa. It's the crystal's change of volume at a fixed number of sites. An atom's listed neighbours are only its nearest, and may leave out bonds that are over about a tenth longer. A charged defect's values depend on where its electrons go, and have the Fermi level tied to the valence band's top unless they name the conduction band. Where a strain splits either edge, dipoles and slopes take its mean, while the series takes the highest valence state and the lowest conduction one. Under biaxial strain the crystal is a film on the named plane with a free face, and under uniaxial stress a bar along the named direction with free sides, both by linear elasticity. Slopes are for the printed orientation under each equivalent plane or direction. The series takes at each sign the one that lowers the energy most, as if the defect could turn. Each charge is oriented and turned by itself, so the difference of two charges' printed slopes needn't be a level's. The values hold only for the printed form and its copies under the host's symmetry. Any form on an unlike site or along an unlike bond wasn't strained, though it can lie close in energy and have slopes of the other sign.", "notes": ["In this host relaxation volumes, and the slopes that follow from them, can depend on the supercell's size. In r²SCAN a larger supercell changed 5 of 14 tested states' relaxation volumes in this host by 12 to 26%.", "A charged state's volume from the pressure series' energies is rough in this host. A level that involves a strongly relaxed state can depend on the cell. ", "At the charge -2: In the search this pair lay above its separated parts at every Fermi level, so it isn't bound, and would last only while they can't move.", "By the search it can also take the charge -3, +1 and +3, at which it wasn't strained.", "All the methods share a supercell and k-point that needn't have the host's symmetry. Where an unpaired electron has nearly equal orbitals to choose from, that can pick one or turn the dipole.", "In HSE06 even the far atoms around the charge -2 moved by a mean 0.12 Å, so its dipole probably depends on the supercell.", "The series has no value for the charge -2 at a biaxial strain of +2%, since the whole supercell distorted, so the strained host may not be stable around it.", "In HSE06 the relaxation volume of the charge -2 is -1.5 Å³ by the energies at the two pressures, against -4.8 by the stress, so it's unsure or changes quickly with the volume."], "host_crystal": {"space_group": "P3_221", "a_b_c_Å": {"HSE06": [4.982, 4.982, 5.467], "DD-r²SCAN": [4.904, 4.904, 5.392], "r²SCAN": [4.919, 4.919, 5.416]}, "volume_per_atom_Å3": {"HSE06": 13.06, "DD-r²SCAN": 12.48, "r²SCAN": 12.61}, "bulk_modulus_GPa": {"HSE06": 32, "DD-r²SCAN": 36, "r²SCAN": 38}, "elastic_constants_in_HSE06_GPa": {"C11": 87, "C12": -3, "C13": 7, "C14": 20, "C24": -20, "C33": 94, "C44": 55, "C56": 20, "C66": 45}, "band_gap_eV": {"HSE06": 7.7, "DD-r²SCAN": 10.63, "r²SCAN": 6.61}, "gap_under_pressure_meV_per_GPa": {"HSE06": 105.0, "DD-r²SCAN": 129.0, "r²SCAN": 93.1, "G₀W₀": 77.2}, "dipole_to_add_per_unit_charge_for_the_conduction_band_in_HSE06_eV": [3.5, 3.5, 3.0, 0.0, 0.0, 0.0]}, "states": [{"charge": 0, "net_spin_μB": 1, "structure_in_HSE06": {"point_group_within_0.04_Å": "1", "in_words": "One C lies between the sites, with 1 O at 1.38 Å, 1 Si at 1.85 Å and 1 Ga at 1.90 Å. One Ga lies between the sites, with 2 O at 1.75 to 1.76 Å and 1 C at 1.90 Å. A site of O, which in the perfect crystal has 2 neighbours at a mean 1.61 Å, is empty, with 1 Si at 1.61 Å from its middle. A site of Si, which in the perfect crystal has 4 neighbours at a mean 1.61 Å, is empty, with 1 O at 1.86 Å and 2 O at 2.02 to 2.07 Å from its middle. The host's other largest moves are O by 0.64 Å, O by 0.62 Å, O by 0.57 Å and O by 0.53 Å. The largest moments, in μB, are 0.62 on C and 0.15 on O.", "nearest_atoms_Å": ["C -0.16 -0.12 -0.87", "Ga 0.23 -0.08 0.98", "O 0.09 -1.42 -1.27", "Si -1.16 1.22 -1.66", "O -0.88 -0.94 2.05", "O 1.96 -0.07 1.28", "O -1.83 2.16 -0.50", "O -2.80 4.70 -0.66"]}, "Bader_charges_and_volumes_in_HSE06": "C -0.53 e and 15.5 Å³; Ga +1.75 e and 11.9 Å³; the perfect host's O -1.68 e and 18.2 Å³; the perfect host's Si +3.35 e and 2.7 Å³", "elastic_dipole_eV": {"HSE06": [3.5, -15.1, 9.5, 3.3, 5.1, 8.2], "DD-r²SCAN": [4.1, -13.1, 10.7, 3.1, 6.9, 7.1], "r²SCAN": [3.9, -10.8, 10.4, 2.4, 7.0, 6.2]}, "relaxation_volume_Å3": {"HSE06": -7.2, "DD-r²SCAN": -0.8, "r²SCAN": 1.4}, "slopes_of_the_formation_energy": {"meV_per_%_of_biaxial_strain": {"(0 0 1)": {"HSE06": 131, "DD-r²SCAN": 107, "r²SCAN": 94}}, "meV_per_%_of_strain_under_uniaxial_stress": {"[1 0 0]": {"HSE06": -22, "DD-r²SCAN": -40, "r²SCAN": -38}, "[1 1 0]": {"HSE06": 48, "DD-r²SCAN": 43, "r²SCAN": 36}, "[0 1 0]": {"HSE06": 162, "DD-r²SCAN": 134, "r²SCAN": 119}}}}, {"charge": -1, "net_spin_μB": 2, "structure_in_HSE06": {"point_group_within_0.04_Å": "1", "in_words": "One C has 1 Si at 1.78 Å and 1 Ga at 1.90 Å, and lies 0.29 Å from a site of O, which in the perfect crystal has 2 neighbours at a mean 1.61 Å. One Ga has 3 O at 1.81 to 1.82 Å and 1 C at 1.90 Å, and lies on a site of Si, which in the perfect crystal has 4 neighbours at a mean 1.61 Å. The host's other largest moves are O by 0.41 Å, O by 0.39 Å, O by 0.38 Å and O by 0.34 Å. The largest moments, in μB, are 1.45 on C, 0.20 on Si and 0.12 on Ga.", "nearest_atoms_Å": ["C -0.36 0.82 -0.35", "Ga 0.31 -0.78 0.42", "Si -1.42 1.44 -1.63", "O 2.02 -0.56 0.95", "O 0.27 -2.08 -0.86", "O -0.75 -1.39 1.77", "O -2.38 2.59 -0.99", "O -0.54 2.04 -2.85"]}, "Bader_charges_and_volumes_in_HSE06": "C -1.27 e and 22.7 Å³; Ga +1.91 e and 9.2 Å³", "elastic_dipole_eV": {"HSE06": [3.8, 5.8, 3.8, -1.4, 0.5, -3.9], "DD-r²SCAN": [4.2, 6.3, 4.3, -1.6, 0.5, -4.0], "r²SCAN": [4.2, 6.1, 4.2, -1.6, 0.6, -3.5]}, "relaxation_volume_Å3": {"HSE06": 22.7, "DD-r²SCAN": 22.3, "r²SCAN": 20.6}, "relaxation_volume_with_the_Fermi_level_at_the_conduction_band_Å3": {"HSE06": 5.9, "DD-r²SCAN": 1.6, "r²SCAN": 5.6}, "slopes_of_the_formation_energy": {"meV_per_%_of_biaxial_strain": {"(0 0 1)": {"HSE06": -90, "DD-r²SCAN": -99, "r²SCAN": -93}}, "meV_per_%_of_strain_under_uniaxial_stress": {"[1 0 0]": {"HSE06": -38, "DD-r²SCAN": -37, "r²SCAN": -34}, "[1 1 0]": {"HSE06": -9, "DD-r²SCAN": -4, "r²SCAN": -4}, "[0 1 0]": {"HSE06": -82, "DD-r²SCAN": -86, "r²SCAN": -79}}}}, {"charge": -2, "net_spin_μB": 1, "structure_in_HSE06": {"point_group_within_0.04_Å": "1", "in_words": "One C lies between the sites, with 1 Si at 1.81 Å, 1 Ga at 1.95 Å and 1 Si at 2.09 Å. One Ga has 3 O at 1.83 to 1.87 Å and 1 C at 1.95 Å, and lies 0.39 Å from a site of Si, which in the perfect crystal has 4 neighbours at a mean 1.61 Å. A site of O, which in the perfect crystal has 2 neighbours at a mean 1.61 Å, is empty, with 1 Ga at 1.40 Å and 1 Si at 1.72 Å from its middle. The host's other largest moves are Si by 0.68 Å, O by 0.53 Å, O by 0.40 Å and Si by 0.36 Å. The largest moments, in μB, are 0.67 on C and 0.11 on Si.", "nearest_atoms_Å": ["C -0.23 0.91 0.13", "Ga 0.34 -0.93 0.39", "Si -1.15 1.08 -1.42", "O 2.08 -0.97 0.96", "O -0.72 -1.79 1.64", "O 0.42 -2.21 -0.97", "Si 0.15 2.38 1.56", "O -2.31 2.22 -1.14", "O 0.50 3.72 2.87"]}, "Bader_charges_and_volumes_in_HSE06": "C -1.84 e and 20.2 Å³; Ga +1.83 e and 9.8 Å³", "elastic_dipole_eV": {"HSE06": [5.6, -3.6, -5.8, -8.5, -4.4, -4.6], "DD-r²SCAN": [5.9, -1.8, -4.7, -8.8, -4.7, -5.0], "r²SCAN": [5.7, -1.2, -4.2, -8.6, -4.5, -4.6]}, "relaxation_volume_Å3": {"HSE06": -4.8, "DD-r²SCAN": 0.6, "r²SCAN": 2.1}, "relaxation_volume_with_the_Fermi_level_at_the_conduction_band_Å3": {"HSE06": -38.5, "DD-r²SCAN": -40.7, "r²SCAN": -27.8}, "slopes_of_the_formation_energy": {"meV_per_%_of_biaxial_strain": {"(0 0 1)": {"HSE06": -28, "DD-r²SCAN": -49, "r²SCAN": -55}}, "meV_per_%_of_strain_under_uniaxial_stress": {"[1 0 0]": {"HSE06": -94, "DD-r²SCAN": -102, "r²SCAN": -93}, "[1 1 0]": {"HSE06": 54, "DD-r²SCAN": 53, "r²SCAN": 45}, "[0 1 0]": {"HSE06": -1, "DD-r²SCAN": -14, "r²SCAN": -20}}}}], "levels": [{"transition": "(0/-1)", "above_the_valence_band_eV": {"HSE06": 4.01, "DD-r²SCAN": 5.53, "r²SCAN": 3.16}, "growth_of_its_distance_from_the_valence_band_meV_per_GPa": {"HSE06": 187, "DD-r²SCAN": 144, "r²SCAN": 120}, "growth_of_its_distance_from_the_conduction_band_meV_per_GPa": {"HSE06": -82, "DD-r²SCAN": -15, "r²SCAN": -26}}, {"transition": "(-1/-2)", "above_the_valence_band_eV": {"HSE06": 6.05, "DD-r²SCAN": 8.0, "r²SCAN": 5.05}, "growth_of_its_distance_from_the_valence_band_meV_per_GPa": {"HSE06": -172, "DD-r²SCAN": -135, "r²SCAN": -115}, "growth_of_its_distance_from_the_conduction_band_meV_per_GPa": {"HSE06": 277, "DD-r²SCAN": 264, "r²SCAN": 209}}], "agreement_of_the_methods": "Each of the defect's volumes and slopes has 3 methods. Of the 21 that aren't close to zero, they differ on the sign of 2 (the volume of the charge 0 and the volume of the charge -2), and their range is a median 32% of the largest size. They agree on the order of the charges' volumes.", "series_in_HSE06": {"hydrostatic_pressure": {"volume_change_%": [-1.5, 0.0, 1.5], "pressure_GPa": [0.52, 0.0, -0.45], "band_gap_eV": [7.754, 7.702, 7.649], "charge_0": {"change_in_formation_energy_meV": [-15, 0, 30], "mean_distance_from_C_to_its_1_nearest_O_Å": [1.375, 1.377, 1.379], "mean_distance_from_Ga_to_its_2_nearest_O_Å": [1.76, 1.759, 1.757]}, "charge_-1": {"change_in_formation_energy_meV": [69, 0, -68], "mean_distance_from_C_to_its_1_nearest_Si_Å": [1.775, 1.776, 1.776], "mean_distance_from_Ga_to_its_3_nearest_O_Å": [1.819, 1.819, 1.82]}, "charge_-2": {"change_in_formation_energy_meV": [-4, 0, 5], "mean_distance_from_C_to_its_1_nearest_Si_Å": [1.808, 1.81, 1.812], "mean_distance_from_Ga_to_its_3_nearest_O_Å": [1.846, 1.848, 1.848]}, "(0/-1)_above_the_valence_band_eV": [4.093, 4.01, 3.911], "(-1/-2)_above_the_valence_band_eV": [5.978, 6.05, 6.124]}, "biaxial_strain_on_(0 0 1)": {"strain_%": [-2.0, -1.0, 0.0, 1.0, 2.0], "stress_GPa": [-1.82, -0.88, 0.0, 0.78, 1.53], "volume_change_per_unit_strain": 1.85, "band_gap_eV": [7.834, 7.768, 7.702, 7.633, 7.55], "rise_of_the_valence_top_beyond_its_mean_slope_meV": [-1, -1, 0, 4, 21], "charge_0": {"change_in_formation_energy_meV": [-220, -120, 0, 146, 328], "mean_distance_from_C_to_its_1_nearest_O_Å": [1.37, 1.373, 1.377, 1.382, 1.387], "mean_distance_from_Ga_to_its_2_nearest_O_Å": [1.76, 1.76, 1.759, 1.758, 1.756]}, "charge_-1": {"change_in_formation_energy_meV": [182, 91, 0, -91, -192], "mean_distance_from_C_to_its_1_nearest_Si_Å": [1.773, 1.775, 1.776, 1.776, 1.777], "mean_distance_from_Ga_to_its_3_nearest_O_Å": [1.818, 1.819, 1.819, 1.82, 1.821]}, "charge_-2": {"change_in_formation_energy_meV": [87, 41, 0, -37, null], "mean_distance_from_C_to_its_1_nearest_Si_Å": [1.808, 1.809, 1.81, 1.811, null], "mean_distance_from_Ga_to_its_3_nearest_O_Å": [1.844, 1.846, 1.848, 1.849, null]}, "(0/-1)_above_the_valence_band_eV": [4.413, 4.22, 4.01, 3.773, 3.49], "(-1/-2)_above_the_valence_band_eV": [5.954, 6.0, 6.05, 6.104, null]}, "uniaxial_stress_along_[1 0 0]_unless_another_is_named": {"strain_%": [-1.0, 0.0, 1.0], "stress_GPa": [-0.8, 0.0, 0.8], "volume_change_per_unit_strain": 0.89, "band_gap_eV": [7.733, 7.702, 7.657], "rise_of_the_valence_top_beyond_its_mean_slope_meV": [0, 0, 13], "charge_0": {"direction": ["[0 1 0]", null, "[1 0 0]"], "change_in_formation_energy_meV": [-149, 0, -24], "mean_distance_from_C_to_its_1_nearest_O_Å": [1.373, 1.377, 1.377], "mean_distance_from_Ga_to_its_2_nearest_O_Å": [1.76, 1.759, 1.76]}, "charge_-1": {"direction": ["[1 1 0]", null, "[0 1 0]"], "change_in_formation_energy_meV": [8, 0, -98], "mean_distance_from_C_to_its_1_nearest_Si_Å": [1.776, 1.776, 1.777], "mean_distance_from_Ga_to_its_3_nearest_O_Å": [1.819, 1.819, 1.82]}, "charge_-2": {"direction": ["[1 1 0]", null, "[1 0 0]"], "change_in_formation_energy_meV": [-43, 0, -122], "mean_distance_from_C_to_its_1_nearest_Si_Å": [1.809, 1.81, 1.809], "mean_distance_from_Ga_to_its_3_nearest_O_Å": [1.847, 1.848, 1.848]}, "(0/-1)_above_the_valence_band_eV": [4.167, 4.01, 3.936], "(-1/-2)_above_the_valence_band_eV": [5.999, 6.05, 6.025]}}, "run_times": ["HSE06 relaxation and search for lower states of the perfect supercell, in the DFT code (144 atoms): 24 s on one H200.", "HSE06 relaxation and search for lower states, in the DFT code, 3 runs (144 atoms): 27 to 41 s each on one H100.", "HSE06 relaxations and searches for lower states under strain of the perfect supercell, in the DFT code, 2 runs (144 atoms): 36 to 37 s each on one H100.", "HSE06 relaxations and searches for lower states under strain of the perfect supercell, in the DFT code, 3 runs (144 atoms): 38 to 68 s each on one H200.", "HSE06 relaxations and searches for lower states under strain, in the DFT code, 3 runs (144 atoms): 131 to 166 s each on one H100.", "DD-r²SCAN relaxation and search for lower states of the perfect supercell, in the DFT code (144 atoms): 47 s on one H200.", "DD-r²SCAN relaxation and search for lower states, in the DFT code, 3 runs (144 atoms): 37 to 56 s each on one H100.", "r²SCAN relaxation and search for lower states of the perfect supercell, in the DFT code (144 atoms): 97 s on 8 vCPUs (AMD EPYC).", "r²SCAN relaxation and search for lower states, in the DFT code, 3 runs (144 atoms): 172 to 242 s each on 8 vCPUs (AMD EPYC 9755)."]}